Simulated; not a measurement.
{"property": "local vibrational modes of a defect", "host": "3C-SiC", "formula": "SiC", "defect": "an interstitial Si", "symbol": "Si_i", "charge": "0", "space_group_of_the_host": "F-43m", "series": ["Local modes of an interstitial atom in 3C-SiC", "Local modes of Si_i in 3C-SiC, by charge", "Local modes of Si_i(0) across hosts"], "method": "Every value is calculated by DFT, and not measured, in the plane-wave PAW program VASP 6.6.1, and is in the meta-GGA r²SCAN unless it's under another method's name. The cell has 90 sites, on the lattice of r²SCAN in our DFT code, with one mean-value k-point, a cutoff of 500 eV and the PAW files C_GW_new and Si. Each run began with a rough one in PBEsol. The form and spin that it starts from were the lowest at this charge in HSE06, in a search of many sites, shapes and spins in our DFT code, in which this charge is stable for some Fermi levels. That leaves out states whose carrier spreads into the host's bands. Such a search misses a lower form in about 4% of cases. r²SCAN relaxed that start, and moved the light atom (Si#1) by ±0.02 Å along three axes. The other force constants began as the perfect supercell's in r²SCAN, with guessed springs for new bonds. Those that a local mode needs were then calculated, by further moves along it, until at least 95% of it lay along calculated moves. That analysis is by our own code. To compare methods, the screened hybrid HSE06 and the GGAs PBEsol and RPBE were each set to relax the defect in that cell, and to move it there along the highest of those modes, up to three (only the highest of a degenerate set), allowing for a small change in their shape. All keep that one lattice. Each method's own would change its values. There is no dispersion term, spin–orbit coupling, temperature or zero-point expansion of the lattice.", "lab_check": "For modes of heavier atoms, r²SCAN passed a check against 45 measured lines in semiconductors, with none in an oxide. It found no mode for one. Its harmonic values of the rest were 2.0% off on average and 9% at worst, and its changes between defects in one host were 8% off, with the right sign in 269 of the 270 that were over 3%. HSE06 was about 2% off, and PBEsol and RPBE 3 to 4% too low. Over both H and heavier atoms, 45 isotope shifts were 4.6% off. Most of the measured lines were read in abstracts, reviews and tables, and no mode in a gap of the host's bands was among them.", "known_error": "In 95 defects in oxides, nitrides and other crystals with wide gaps, a cell of about twice this size changed local modes by 0.5% on average and 2.6% at most, but for one that relaxed otherwise. A 2×2×2 k-mesh changed those of about 120 defects by 0.2% on average and 3% at most. Harder PAW files at 950 eV changed 115 defects' modes by 0.5% on average and 7% at most. Moving every atom changed three defects' by at most 0.2%. A mode near a band's edge can count as local in one cell and not in another, and one can be missed if it's weakly localised, above all in a gap, or if it lies mostly on a displaced neighbour. Under 1,000 cm⁻¹ HSE06's values, which come from its forces, are now and then rough. ", "definitions": "A local mode here lies outside the perfect crystal's phonon bands (over 1% above their top, or in a gap and 2.5% clear of them), and has at least 30% of its kinetic energy on the light atoms and their neighbours. The defect's other atoms may have modes of their own, which are given apart, and only where they were calculated and lie over 2% above the bands. The point group is that of the atoms within about 3 Å of the defect, to 0.05 Å. Modes that it makes degenerate are given as one, at their mean, since the cell's shape and its k-points can split them, and can lower the point group too. Wavenumbers are harmonic unless they're called anharmonic, and are for each element's commonest isotope. Whether a mode shows in infrared absorption or Raman scattering isn't calculated. A light atom's force constants and own wavenumbers are with every other atom held, along its three principal axes, and aren't lines of a spectrum. Its quartiles are those of the wavenumbers among which its kinetic energy along that axis is shared once all atoms move. Inside the host's bands these are rough, since they rest mostly on the perfect crystal's force constants, and are no sharp lines. A small v is a vacancy.", "structure_in_r²SCAN": {"shape": "One Si lies between the sites, with 3 C at 1.77 to 2.00 Å and 4 Si at 2.11 to 2.39 Å. One Si lies between the sites, with 3 C at 1.77 to 1.99 Å and 4 Si at 2.11 to 2.39 Å. A 4-fold site of Si is empty, 1.13 Å from the Si and 1.14 Å from the Si. Those two atoms are 2.11 Å apart.", "point_group": "C2v", "atoms_Å": {"Si#1": "0.000 0.000 0.000", "C#2": "0.505 0.503 1.620", "C#3": "0.351 -1.845 -0.679", "C#4": "-1.847 0.349 -0.678", "Si#5": "-1.494 -1.492 -0.006", "Si#6": "1.584 1.582 0.429", "Si#7": "-0.676 1.441 -1.778", "Si#8": "1.447 -0.681 -1.782", "C#9": "-1.998 -1.991 1.616"}, "largest_force_left_eV/Å": 0.006}, "electrons_in_r²SCAN": {"net_spin_μB": 0, "least_gap_within_one_spin_at_the_k_point_eV": 1.34, "energies_of_other_net_spins_above_it_unrelaxed_eV": {"2 μB": 1.32}}, "top_of_the_host's_phonon_bands_in_r²SCAN": "965 cm⁻¹, from the force constants of a perfect cell of 216 sites. Those lack the long-range field of the longest longitudinal optical waves, which may lie higher, or in a gap. Without that field a gap among the optical bands can also close, and a mode in it then isn't listed.", "local_modes": [{"r²SCAN_wavenumber_cm⁻¹": 1022, "degeneracy": 1, "lies": "6% above the host's phonon bands, but so near them that the longest longitudinal optical waves, which the cell lacks, may reach it", "motion": "It mainly stretches C#2–Si#1.", "shares_of_its_kinetic_energy": {"C#2": 0.34, "C#9": 0.33, "Si#1": 0.11, "Si#5": 0.11}, "moves_for_a_longest_of_1": {"Si#1": "-0.16 -0.16 -0.29", "C#2": "0.12 0.14 0.98", "C#3": "-0.01 0.01 0.07", "C#4": "0.01 -0.01 0.07", "Si#5": "0.16 0.16 -0.29", "Si#6": "0.04 0.05 -0.04", "C#9": "-0.13 -0.13 0.97"}, "changes_of_bonds_with_those_moves": {"Si#1–C#2": 1.33, "Si#1–C#3": -0.25, "Si#1–C#4": -0.25, "Si#1–Si#5": -0.44, "Si#1–Si#6": 0.33, "Si#1–Si#7": -0.19, "Si#1–Si#8": -0.19}, "isotopes_in_r²SCAN": [{"change": "³⁰Si in place of ²⁸Si at Si#1", "wavenumber_cm⁻¹": 1019, "shift_cm⁻¹": -3.2}], "by_method_cm⁻¹": {"r²SCAN": 1022, "HSE06": 1029, "PBEsol": 999, "RPBE": 1006}, "methods'_range_as_%_of_their_mean": 2.9}, {"r²SCAN_wavenumber_cm⁻¹": 994, "degeneracy": 1, "lies": "3% above the host's phonon bands, but so near them that the longest longitudinal optical waves, which the cell lacks, may reach it", "motion": "It's mostly a motion of other atoms, with under a tenth of its kinetic energy on Si#1.", "shares_of_its_kinetic_energy": {"C#9": 0.37, "C#2": 0.36, "Si#5": 0.07, "Si#1": 0.07}, "moves_for_a_longest_of_1": {"Si#1": "-0.09 -0.09 -0.26", "C#2": "0.15 0.17 0.96", "Si#5": "-0.09 -0.09 0.27", "Si#6": "0.05 0.05 -0.04", "C#9": "0.16 0.16 -0.97"}, "changes_of_bonds_with_those_moves": {"Si#1–C#2": 1.26, "Si#1–C#3": -0.17, "Si#1–C#4": -0.16, "Si#1–Si#6": 0.23, "Si#1–Si#7": -0.2, "Si#1–Si#8": -0.19}, "isotopes_in_r²SCAN": [{"change": "³⁰Si in place of ²⁸Si at Si#1", "wavenumber_cm⁻¹": 992, "shift_cm⁻¹": -2.6}], "by_method_cm⁻¹": {"r²SCAN": 994, "HSE06": 1001, "PBEsol": 974, "RPBE": 981}, "methods'_range_as_%_of_their_mean": 2.7}, {"r²SCAN_wavenumber_cm⁻¹": 683, "degeneracy": 1, "lies": "in the gap between the host's phonon bands, from 644 to 743 cm⁻¹", "motion": "It's mostly a motion of other atoms, with under a tenth of its kinetic energy on Si#1.", "shares_of_its_kinetic_energy": {"C#4": 0.38, "C#3": 0.3, "Si#7": 0.04, "Si#8": 0.03}, "moves_for_a_longest_of_1": {"Si#1": "0.08 -0.06 0.01", "C#2": "-0.05 0.03 0.02", "C#3": "0.66 0.59 -0.04", "C#4": "-0.69 -0.73 0.05", "Si#5": "-0.10 0.09 -0.01", "Si#6": "0.06 -0.06 0.00", "Si#7": "0.07 0.14 -0.15", "Si#8": "-0.13 -0.07 0.13", "C#9": "0.04 -0.03 0.00"}, "changes_of_bonds_with_those_moves": {"Si#1–C#3": -0.48, "Si#1–C#4": 0.58, "Si#1–Si#7": 0.24, "Si#1–Si#8": -0.22}, "by_method_cm⁻¹": {"r²SCAN": 683, "HSE06": 692, "PBEsol": 680, "RPBE": 685}, "methods'_range_as_%_of_their_mean": 1.7}, {"r²SCAN_wavenumber_cm⁻¹": 679, "degeneracy": 1, "lies": "in the gap between the host's phonon bands, from 644 to 743 cm⁻¹", "motion": "It's mostly a motion of other atoms, with under a tenth of its kinetic energy on Si#1.", "shares_of_its_kinetic_energy": {"C#3": 0.35, "C#4": 0.27, "Si#8": 0.05, "Si#7": 0.04}, "moves_for_a_longest_of_1": {"Si#1": "0.05 0.05 0.11", "C#2": "0.08 0.06 0.12", "C#3": "-0.73 -0.68 0.04", "C#4": "-0.61 -0.63 0.04", "Si#5": "0.03 0.02 -0.14", "Si#7": "0.07 0.17 -0.13", "Si#8": "0.18 0.08 -0.15", "C#9": "-0.03 -0.03 -0.14"}, "changes_of_bonds_with_those_moves": {"Si#1–C#3": 0.57, "Si#1–C#4": 0.52, "Si#1–Si#6": -0.11, "Si#1–Si#7": 0.24, "Si#1–Si#8": 0.26}}], "light_atoms_in_r²SCAN": [{"atom": "Si#1", "neighbours_Å": {"C#2": 1.77, "C#3": 1.997, "C#4": 1.998, "Si#5": 2.111, "Si#6": 2.28, "Si#7": 2.386, "Si#8": 2.394}, "principal_axes": [{"axis": "-0.60 -0.60 -0.54", "force_constant_eV/Å²": 42.3, "own_wavenumber_cm⁻¹": 641, "quartiles_cm⁻¹": [350, 590, 760]}, {"axis": "-0.38 -0.38 0.84", "force_constant_eV/Å²": 22.1, "own_wavenumber_cm⁻¹": 463, "quartiles_cm⁻¹": [220, 350, 520]}, {"axis": "-0.71 0.71 0.00", "force_constant_eV/Å²": 12.5, "own_wavenumber_cm⁻¹": 348, "quartiles_cm⁻¹": [250, 270, 340]}]}], "bonds_by_method_Å": {"Si#1–C#2": {"r²SCAN": 1.77, "HSE06": 1.771, "PBEsol": 1.777, "RPBE": 1.777}}, "host_crystal": {"primitive_cell_Å": ["2.1783 -2.1783 0.0000", "-2.1783 0.0000 -2.1783", "2.1783 2.1783 0.0000"], "supercell_matrices": {"90 sites": [[1, 2, 4], [-1, 3, 1], [-4, -3, -2]]}}, "run_times": ["r²SCAN relaxation, force constants and local modes, in VASP, in the small cell (91 atoms): 3,868 s on 16 vCPUs (AMD EPYC).", "HSE06 relaxation and displacements, in VASP, in the small cell (91 atoms): 1,877 s on 16 vCPUs (AMD EPYC).", "PBEsol relaxation and displacements, in VASP, in the small cell (91 atoms): 286 s on 16 vCPUs (AMD EPYC).", "RPBE relaxation and displacements, in VASP, in the small cell (91 atoms): 228 s on 16 vCPUs (Intel Xeon).", "r²SCAN single point at another spin, in VASP, in the small cell (91 atoms): 89 s on 16 vCPUs (Intel Xeon)."]}